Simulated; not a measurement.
{"formula": "CaMo2O5(SeO3)2", "space_group": "P-1", "property": "effective masses", "method": {"name": "r²SCAN+rVV10 without spin–orbit coupling or phonons, as the bare bands' conductivity masses, averaged over each edge's carriers at 300 K", "program": "The DFT code and BoltzTraP2 26.3.1"}, "notes": ["A carrier's mass is the harmonic mean over directions.", "The distance to the next band is the least at one k-point, among the states within 0.1 eV of the edge.", "Coordinates of k are in the reciprocal axes of the conventional cell.", "The remaining notes are on the crystal's structure and ground state.", "The gap in r²SCAN+rVV10 is typically 20 to 30% too narrow, by our tests."], "caution": "Some of these results are doubtful; see the notes after them.", "values": {"electron_mass_mₑ": 7.5, "electron_masses_by_direction_mₑ": {"at 5° from a": 3.0, "at 2° from the normal to the ac plane": 28, "along c": 32}, "electron_mass_within_layers_mₑ": 5.5, "electron_density_of_states_mass_mₑ": 8.2, "effective_density_of_conduction_states_at_300_K_per_cm3": 5.9e+20, "conduction_bottom_at": "zone-boundary point k = (0.5, 0, −0.5)", "distance_to_the_next_conduction_band_eV": 0.08, "hole_mass_mₑ": 3.1, "hole_masses_by_direction_mₑ": {"at 19° from the normal to the ab plane": 2.1, "at 20° from b": 2.8, "at 8° from the normal to the bc plane": 7.7}, "hole_mass_within_layers_mₑ": 3.3, "hole_density_of_states_mass_mₑ": 4.5, "effective_density_of_valence_states_at_300_K_per_cm3": 2.4e+20, "valence_top_at": "near k = (−0.14, 0.24, 0.12)", "distance_to_the_next_valence_band_eV": 0.17}, "structure": {"cell": {"a": 7.937, "b": 7.759, "c": 8.572, "alpha": 66.21, "beta": 84.49, "gamma": 67.46}, "sites": [["Ca", "2i", 0.2282, 0.066, 0.4782], ["Mo", "2i", 0.03, 0.7799, 0.942], ["Mo", "2i", 0.3732, 0.2267, 0.7957], ["Se", "2i", 0.2248, 0.7348, 0.3265], ["Se", "2i", 0.4519, 0.7434, 0.847], ["O", "2i", 0.0485, 0.2547, 0.218], ["O", "2i", 0.0942, 0.8267, 0.4592], ["O", "2i", 0.0985, 0.894, 0.1304], ["O", "2i", 0.1697, 0.2328, 0.9233], ["O", "2i", 0.1985, 0.5547, 0.0613], ["O", "2i", 0.2175, 0.8784, 0.7916], ["O", "2i", 0.2684, 0.2691, 0.6098], ["O", "2i", 0.3721, 0.8607, 0.2994], ["O", "2i", 0.3919, 0.45, 0.7667], ["O", "2i", 0.4772, 0.9003, 0.9352], ["O", "2i", 0.4815, 0.1656, 0.3484]], "relaxed_in": "r²SCAN+rVV10", "starting_structure": "a guess, made by putting other elements into another crystal's structure, and relaxing or resizing it with learned potentials"}, "ground_state": {"method": "r²SCAN+rVV10", "program": "dft", "energy_above_hull_meV_per_atom": 2, "magnetic_order": "none"}, "notes_on_the_results": {"on_the_method": {"known_error": "We have no test on bands as narrow as its electrons' and holes', whose masses depend strongly on the functional, and whose real carriers often hop as small polarons."}}, "run_times": {"this_property": ["r²SCAN+rVV10 single point with band energies, 6 runs (32 atoms, 3×3×3 k-mesh): from 10 s (bands at 1 k-point) to 56 s (bands at 320 k-points) on 16 vCPUs (AMD EPYC), summing to 3.4 min.", "BoltzTraP2, band interpolation and Boltzmann transport (32 atoms, 9 bands, 389 irreducible k-points): 8 s on 4 vCPUs (AMD EPYC).", "Together these used 54 vCPU-minutes."]}}